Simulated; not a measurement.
{"formula": "Y2MgHfO6", "space_group": "P2_1/c", "property": "elastic stiffness", "method": {"name": "r²SCAN, from the stresses under strains of about 1% with the atoms relaxed, at 0 K", "program": "dft", "known_error": "In our tests of r²SCAN on semiconductors and insulators without moments, the bulk modulus was typically 6% from the measured one (167 crystals), and the shear modulus 4%, mostly too high (57)."}, "notes": ["The constants are the independent ones, in Voigt's notation, with x along a and y in the plane of a and b.", "The first three moduli are a polycrystal's, as Hill's means of Reuss's and Voigt's bounds, and they give the sound speeds and the Debye temperature. The hydrostatic bulk modulus is a single crystal's, in the limit of zero pressure. The minimum conductivity is Cahill's estimate of what vibrations alone would carry in the same solid fully disordered, at high temperature, and isn't the crystal's.", "An elastically stable crystal can still have unstable vibrations.", "The values leave out spin–orbit coupling.", "The remaining notes are on the crystal's structure and ground state.", "The gap in r²SCAN is typically 20 to 30% too narrow, by our tests."], "values": {"bulk_modulus_GPa": 162, "shear_modulus_GPa": 83.2, "young_modulus_GPa": 213, "poisson_ratio": 0.28, "elastically_stable": true, "elastic_constants_GPa": {"C11": 292, "C12": 117, "C13": 102, "C22": 326, "C23": 121, "C33": 198, "C44": 108, "C55": 81.5, "C66": 81.6, "C15": -3.0, "C25": 9.7, "C35": -14.4, "C46": 6.3}, "density_g_per_cm3": 6.54, "hydrostatic_bulk_modulus_GPa": 157, "bulk_modulus_bounds_GPa": [157, 166], "shear_modulus_bounds_GPa": [80.6, 85.9], "universal_anisotropy_index": 0.39, "bulk_over_shear_modulus": 1.94, "young_moduli_along_x_y_z_GPa": [228, 236, 136], "linear_compressibilities_along_x_y_z_per_TPa": [1.76, 1.12, 3.5], "longitudinal_sound_speed_km_per_s": 6.45, "transverse_sound_speed_km_per_s": 3.57, "mean_sound_speed_km_per_s": 3.97, "debye_temperature_K": 515, "minimum_lattice_thermal_conductivity_W_per_m_K": 1.4}, "structure": {"cell": {"a": 5.397, "b": 5.677, "c": 9.487, "beta": 123.67}, "sites": [["Y", "4e", 0.225, 0.0629, 0.7466], ["Mg", "2a", 0, 0, 0], ["Hf", "2d", 0.5, 0, 0.5], ["O", "4e", 0.1295, 0.1941, 0.4373], ["O", "4e", 0.2372, 0.6985, 0.4295], ["O", "4e", 0.3808, 0.0547, 0.2526]], "relaxed_in": "r²SCAN", "starting_structure": "a guess, made by putting other elements into a known structure and scaling its cell"}, "ground_state": {"method": "r²SCAN", "program": "dft", "energy_above_hull_meV_per_atom": 37, "magnetic_order": "none"}, "run_times": {"this_property": ["r²SCAN relaxation in a fixed cell for the elastic constants, 9 runs (20 atoms, 72 k-points): from 10 s (1 step) to 23 s (4 steps) on 16 vCPUs (AMD EPYC), summing to 2.5 min."]}}